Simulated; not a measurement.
{"formula": "K6O(SO4)2", "space_group": "Fm-3m", "property": "orbital make-up of the electronic states", "method": {"name": "r²SCAN, with Löwdin's projections of the states", "program": "our DFT code", "known_error": "In our tests on 61 crystals, our DFT code and VASP agreed within 0.05 eV on a centre and 1 point on a share nine times in ten, but another choice of orbitals often changes a share by 10 to 60% of itself, and typically moves a centre by 0.1 eV, or by 0.3 for an early metal's d and 0.7 for a metal's p."}, "notes": ["Our DFT code projects the states on free atoms' orbitals, made orthogonal by Löwdin's method, and our own script averages over energy, so counts and shares are approximate.", "A shell's centre is the mean energy of the middle 80% of its filled states, over all its element's atoms, and its marks are the means around their 10% and 90% points. Its count includes its share of the bonds, so a formally empty shell has one too.", "What a shell has below the lowest energy that is counted, as in the 2s bands of N, O and F, is left out, so its count can be short.", "Energies are from the valence-band top, and states are counted down to −12 eV, or −17 for K 3p. A shell may have gaps between its marks, so its centre is a mean and needn't be a level. Weight in a distant band can pull a mark far out, and the centre too.", "The shares of the highest filled and the lowest empty state are means over any states that are degenerate with them. Those within 0.3 eV can differ, since a flatter band nearby can outweigh that state.", "The remaining notes are on the crystal's structure and ground state.", "The gap in r²SCAN is typically 20 to 30% too narrow, by our tests."], "caution": "Some of these results are doubtful; see the notes after them.", "values": {"filled_shells": {"K 3p": {"electrons_per_atom": 6.0, "centre_eV": -13.38, "lower_mark_eV": -13.6, "upper_mark_eV": -13.1}, "S 3p": {"electrons_per_atom": 1.2, "centre_eV": -8.02, "lower_mark_eV": -8.1, "upper_mark_eV": -6.7}, "O 2p": {"electrons_per_atom": 5.0, "centre_eV": -4.28, "lower_mark_eV": -8.2, "upper_mark_eV": -0.9}}, "shares_within_0.3_eV_of_the_valence_band_top_percent": {"O 2p": 90, "the rest": 10}, "shares_within_0.3_eV_of_the_conduction_band_bottom_percent": {"O 2p": 3, "the rest": 97}, "shares_of_the_highest_filled_state_percent": {"O 2p": 91, "the rest": 9}, "shares_of_the_lowest_empty_state_percent": {"O 2p": 1, "the rest": 99}}, "structure": {"cell": {"a": 10.749}, "sites": [["K", "24e", 0.2386, 0, 0], ["S", "8c", 0.25, 0.25, 0.25], ["O", "4a", 0, 0, 0], ["O", "32f", 0.3298, 0.3298, 0.3298]], "relaxed_in": "r²SCAN", "starting_structure": "a guess, made by putting other elements into another crystal's structure, and relaxing or resizing it with learned potentials"}, "ground_state": {"method": "r²SCAN", "program": "our DFT code", "energy_above_hull_meV_per_atom": 22, "magnetic_order": "none"}, "notes_on_the_results": {"notes": ["The highest energy at which K 3p holds most of the states is −12.78 eV, and the next band begins 2.05 eV above that.", "The rest of the states lies in shells that aren't named, such as most elements' outer s, or in no orbital, as between the atoms. At the conduction-band bottom it is so large that the named shells are a poor description. Most metals' empty p shells aren't projected on, so their neighbours' counts and shares take in part of that weight."]}, "run_times": {"this_property": ["Our DFT code, r²SCAN single point with density of states (17 atoms, 4×4×4 k-mesh, 9×9×9 k-mesh for the density of states): 15 s on 16 vCPUs (Intel Xeon)."]}}